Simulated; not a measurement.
{"material": "P6₃/m Nb₃Te₄(10-10) on Fm-3m K₂Pt(110)", "family": "metals on semiconductors and insulators", "design": {"substrate": "K2Pt", "film": "Nb3Te4", "fit": 1}, "method": "One abrupt interface between two stoichiometric slabs in vacuum, at 0 K, with the film strained to the substrate. Indices are on the axes of each space group's standard setting. Each crystal was relaxed beforehand in r²SCAN+rVV10 in VASP. The learned potential PET-MAD ranked its faces and endings, and with D3 chose the arrangement, and but for magnetic metals and some other magnets set the film's thinning and inner displacements and each slab's far face, which DFT holds as they are. r²SCAN+rVV10 in our DFT code (PAW, 480 eV, dipole correction) relaxed up to 6 Å on each side of the interface, and the same atoms of each slab alone, for up to three pairs of endings. The values are those of the pair with the highest work of separation less the cost of its two cuts, which is the potential's less what the bare slabs gain in DFT. Band edges are those of the unstrained bulk crystals in HSE06, plus any spin–orbit shift from r²SCAN in VASP, lined up by the atoms' potentials in each slab's middle, and followed to the interface along any field there.", "check_against_measurements": {"summary": "The barriers were compared with published measurements on 249 pairs, whatever face was measured and with a pair's two barriers related by its measured gap, and were 0.45 eV off for electrons and 0.53 for holes (root mean square), with the largest misses on wide gaps. Their differences between two substrates under one metal beat predicting none, though for electrons only narrowly without the gaps of over 5 eV, but those between two metals on one substrate didn't: they were 0.44 eV off against 0.38, though 70% of those measured at 0.2 eV or more had the right sign. The works were compared with those of 62 pairs, mostly from liquid drops on ceramics or glass and then raised by 28% (the median by which the solid metals' calculated surface energies exceed their liquids' measured surface tensions), and were 0.76 J/m² too high on average, most of all on nitrides, SiC and diamond, and their differences were worse than predicting none (1.04 against 0.54 J/m²). The dipole is unchecked. Where two metals' barriers were calculated to differ by 0.65 eV or more, the measured difference was typically a third of that, so a ranking of metals is the calculation's, and may not hold in real contacts. The 25 electron barriers that were calculated at 0.6 eV or less, with 1.5 eV or more for holes, were 0.5 eV too low on average. About a fifth of the library was added after this comparison: most of its magnets, ordered alloys and semimetals, every crystal of over 24 atoms, and those with Pr, Nd or a noble gas. Eleven electron barriers with those metals, seven of them Cr's, were then 0.77 eV off, or 0.43 without Cr on BN, which was 2.2 eV too low. Three more were stopped unfinished.", "properties": {"electron barrier": {"bar": "missed, with an error in a change of substrate of 0.63 eV, against a bar of 0.40 and 1.31 for predicting no change", "least_change_taken_as_resolved": "0.65 eV"}, "hole barrier": {"bar": "missed, with an error in a change of substrate of 0.80 eV, against a bar of 0.40 and 1.71 for predicting no change", "least_change_taken_as_resolved": "0.8 eV"}}, "failed": {"a barrier's change between two metals on one substrate": "an error of 0.44 eV, against a bar of 0.40 and 0.38 for predicting no change", "work of separation": "an error in a change of 1.04 J/m², against a bar of 0.45 and 0.54 for predicting no change"}}, "known_limit": "Against measurements of liquid metals on crystals with a gap, this method's works of separation did worse than predicting no change. They are those of ideal, clean faces, and can be many times the measured ones, above all on diamond, SiC and nitrides. Our DFT code often warns that a k-mesh, which is shifted off Γ, lacks the crystal's symmetry. For 107 bulk crystals with that warning, the HSE06 gaps were within 0.1 eV of VASP's. Its effect on the slabs is untested.", "warnings": ["Nothing tests how far the two crystals would react in time, or whether this interface could be grown. Other faces, endings or oxygen contents can give very different values."], "substrate": {"formula": "K2Pt", "space_group": "Fm-3m", "lattice_lengths_A": [7.495, 7.495, 7.495], "face": "(110)", "cells_in_the_ending": 1, "outer_planes_before_relaxing": "K₂Pt, K₂Pt at 2.6 Å", "on_the_relaxed_bare_face": "each element's outermost atom lies at a depth of 0.0 Å for K and 0.2 Å for Pt", "hse06_gap_eV": 1.82, "r2scan_rvv10_gap_without_spin_orbit_coupling_eV": 1.55, "spin_orbit_coupling_included": true, "bare_ionisation_energy_eV": 3.59, "bare_electron_affinity_eV": 1.77}, "film": {"formula": "Nb3Te4", "space_group": "P6_3/m", "lattice_lengths_A": [10.752, 10.752, 3.648], "face": "(10-10)", "cells_in_the_ending": 1, "outer_planes_before_relaxing": "Nb, Te at 0.3 Å, Te at 1.5 Å, Nb at 1.9 Å", "on_the_relaxed_bare_face": "each element's outermost atom lies at a depth of 0.0 Å for Nb and 0.0 Å for Te", "note": "The lattice lengths are the unstrained crystal's, and the bare levels the strained film's.", "bare_work_function_eV": 3.76}, "fit": "2 cells of Nb₃Te₄(10-10) on 2 of K₂Pt(110), with [0001] along [001], in 79.4 Å² and 110 atoms; the film is strained by +2.7% and −1.4% in the plane and −0.9% along its normal", "values": {"electron_barrier_eV": 0.5, "hole_barrier_eV": 1.32, "work_of_separation_J_per_m2": 0.98, "shortest_distance_across_A": 2.42, "interface_dipole_eV": 1.49}, "standard_errors": {}, "definitions": {"electron_barrier_eV": "The substrate's conduction edge less the Fermi level.", "hole_barrier_eV": "The Fermi level less the substrate's valence edge.", "work_of_separation_J_per_m2": "The energy to part the interface into two relaxed slabs, with the film still strained.", "shortest_distance_across_A": "The shortest distance between an atom of the substrate and one of the film.", "interface_dipole_eV": "How far joining raises the film's levels against the substrate's, from where a common vacuum level puts them."}, "search": ["the learned potential PET-MAD, with D3's dispersion, relaxed 32 placings of 2 pairs of endings, and has a work of separation of 1.03 J/m² for this one", "K₂Pt ends, before relaxing and in one cell of its face, in K₂Pt, K₂Pt at 2.6 Å", "Nb₃Te₄ ends, before relaxing and in one cell of its face, in Nb, Te at 0.3 Å, Te at 1.5 Å, Nb at 1.9 Å"], "other_endings": ["in the same DFT with Nb₃Te₄ ending in Te, Te₂ at 0.6 Å, Nb at 1.1 Å, Nb₂ at 2.1 Å, which ranks 0.16 J/m² behind: electron barrier 0.63 eV, hole barrier 1.19 eV, dipole +2.35 eV and work of separation 0.82 J/m², with a bare work function of 4.76 eV for Nb₃Te₄ and Te–Pt nearest across (its joined cell's furthest atom, of Pt, moved 0.82 Å)"], "bonding": "shortest distance across 2.42 Å (Nb–Pt, the film's atom first); contacts within 1.17 times their covalent radii and 0.7 Å of both atoms' shortest: Nb–Pt 1.3 per nm² at 2.42 Å, Te–Pt 1.3 per nm² at 2.74 Å, Te–K 6.3 per nm² at 3.33–3.65 Å, Nb–K 2.5 per nm² at 3.69–3.70 Å", "structure": {"cell_A": [[0.0, 7.495, 0.0], [-10.6, 0.0, 0.0], [0.0, 0.0, 53.76]], "symbols": "K K Pt K K Pt K K Pt K K Pt K K Pt K K Pt K K Pt K K Pt K K Pt K K Pt K K Pt K K Pt K K Pt K K Pt K K Pt K K Pt K K Pt K K Pt Te Te Te Nb Nb Nb Nb Te Te Te Nb Te Te Nb Te Te Te Nb Nb Nb Nb Te Te Te Nb Te Te Nb Te Te Te Nb Nb Nb Nb Te Te Te Nb Te Te Nb Te Te Te Nb Nb Nb Nb Te Te Te Nb Te Te Nb", "substrate_atoms": 54, "positions_from_the_learned_potential_A": [[-2.65, 1.77, 6.91], [-2.65, 5.72, 6.91], [-5.31, 7.49, 7.06], [-5.3, 5.61, 9.59], [-5.3, 1.88, 9.59], [-2.66, 3.75, 9.49], [-2.65, 1.87, 12.2], [-2.65, 5.62, 12.2], [-5.3, 0.0, 12.2], [-5.3, 5.62, 14.85], [-5.3, 1.87, 14.85], [-2.65, 3.75, 14.85], [-2.65, 1.87, 17.5], [-2.65, 5.62, 17.5], [-5.3, 0.0, 17.5], [-5.3, 5.62, 20.15], [-5.3, 1.87, 20.15], [-2.65, 3.75, 20.15], [-2.65, 1.87, 22.8], [-2.65, 5.62, 22.8], [-5.3, 0.0, 22.8], [-5.15, 5.64, 25.44], [-5.18, 1.86, 25.45], [-2.64, 3.73, 25.62], [-2.79, 1.81, 28.56], [-2.93, 5.6, 28.69], [-5.38, 0.04, 28.2], [-7.95, 1.77, 6.91], [-7.95, 5.72, 6.91], [-0.01, 7.49, 7.06], [-10.6, 5.61, 9.59], [-0.0, 1.88, 9.59], [-7.96, 3.75, 9.49], [-7.95, 1.87, 12.2], [-7.95, 5.62, 12.2], [0.0, 0.0, 12.2], [0.0, 5.62, 14.85], [0.0, 1.87, 14.85], [-7.95, 3.75, 14.85], [-7.95, 1.87, 17.5], [-7.95, 5.62, 17.5], [0.0, 0.0, 17.5], [0.0, 5.62, 20.15], [0.0, 1.87, 20.15], [-7.95, 3.75, 20.15], [-7.95, 1.87, 22.8], [-7.95, 5.62, 22.8], [0.0, 0.0, 22.8], [-0.09, 5.52, 25.41], [-0.07, 1.91, 25.44], [-7.95, 3.76, 25.27], [-7.86, 1.84, 27.67], [-7.81, 5.76, 27.62], [-10.57, 7.4, 28.03], [-1.87, 0.11, 46.85], [-9.2, 5.73, 46.54], [-5.25, 5.73, 46.38], [-7.21, 0.11, 45.64], [-2.5, 5.73, 44.91], [-0.05, 0.11, 44.79], [-6.08, 5.73, 43.68], [-8.11, 0.11, 43.08], [-3.91, 0.11, 43.25], [-0.69, 5.73, 42.82], [-3.16, 5.73, 41.13], [-5.91, 5.74, 40.75], [-1.73, 0.1, 39.62], [-4.48, 0.12, 39.24], [-7.05, 0.15, 37.66], [-3.83, 5.73, 37.12], [-10.26, 5.76, 37.11], [-1.67, 0.12, 36.62], [-7.62, 5.75, 35.67], [-5.32, 0.09, 35.48], [-0.68, 5.76, 34.53], [-2.69, 0.12, 34.02], [-9.08, 0.13, 33.94], [-5.87, 5.7, 33.5], [-8.43, 5.52, 31.87], [-0.71, 5.71, 31.53], [-7.01, 0.1, 30.45], [-9.74, 0.1, 30.29], [-1.87, 3.86, 46.85], [-9.2, 1.98, 46.54], [-5.25, 1.99, 46.38], [-7.21, 3.86, 45.64], [-2.5, 1.98, 44.91], [-0.05, 3.86, 44.79], [-6.08, 1.99, 43.68], [-8.11, 3.86, 43.08], [-3.91, 3.86, 43.25], [-0.69, 1.98, 42.82], [-3.16, 1.98, 41.13], [-5.91, 2.0, 40.75], [-1.73, 3.85, 39.62], [-4.48, 3.87, 39.24], [-7.05, 3.9, 37.66], [-3.83, 1.98, 37.12], [-10.26, 2.01, 37.11], [-1.67, 3.87, 36.62], [-7.62, 2.0, 35.67], [-5.32, 3.84, 35.48], [-0.68, 1.97, 34.53], [-2.68, 3.86, 34.04], [-9.15, 3.87, 34.08], [-5.88, 1.99, 33.49], [-8.43, 2.21, 31.86], [-0.69, 2.04, 31.49], [-6.87, 3.86, 30.21], [-9.65, 3.9, 30.19]], "relaxed_positions_A": [[-2.65, 1.77, 6.91], [-2.65, 5.72, 6.91], [-5.31, 7.49, 7.06], [-5.3, 5.61, 9.59], [-5.3, 1.88, 9.59], [-2.66, 3.75, 9.49], [-2.65, 1.87, 12.2], [-2.65, 5.62, 12.2], [-5.3, 0.0, 12.2], [-5.3, 5.62, 14.85], [-5.3, 1.87, 14.85], [-2.65, 3.75, 14.85], [-2.65, 1.87, 17.5], [-2.65, 5.62, 17.5], [-5.3, 0.0, 17.5], [-5.3, 5.62, 20.15], [-5.3, 1.87, 20.15], [-2.65, 3.75, 20.15], [-2.65, 1.87, 22.8], [-2.65, 5.62, 22.8], [-5.3, 0.0, 22.8], [-5.14, 5.64, 25.46], [-5.18, 1.88, 25.46], [-2.63, 3.74, 25.68], [-2.77, 1.83, 28.58], [-2.96, 5.59, 28.73], [-5.38, 0.06, 28.22], [-7.95, 1.77, 6.91], [-7.95, 5.72, 6.91], [-0.01, 7.49, 7.06], [-10.6, 5.61, 9.59], [-0.0, 1.88, 9.59], [-7.96, 3.75, 9.49], [-7.95, 1.87, 12.2], [-7.95, 5.62, 12.2], [0.0, 0.0, 12.2], [0.0, 5.62, 14.85], [0.0, 1.87, 14.85], [-7.95, 3.75, 14.85], [-7.95, 1.87, 17.5], [-7.95, 5.62, 17.5], [0.0, 0.0, 17.5], [0.0, 5.62, 20.15], [0.0, 1.87, 20.15], [-7.95, 3.75, 20.15], [-7.95, 1.87, 22.8], [-7.95, 5.62, 22.8], [0.0, 0.0, 22.8], [-0.1, 5.53, 25.39], [-0.09, 1.91, 25.42], [-7.98, 3.76, 25.28], [-7.89, 1.81, 27.65], [-7.82, 5.81, 27.59], [-10.6, 7.37, 28.08], [-1.89, 0.11, 46.85], [-9.21, 5.72, 46.53], [-5.27, 5.73, 46.38], [-7.22, 0.11, 45.64], [-2.52, 5.73, 44.91], [-0.06, 0.1, 44.79], [-6.09, 5.73, 43.68], [-8.12, 0.11, 43.08], [-3.93, 0.1, 43.25], [-0.7, 5.72, 42.82], [-3.17, 5.72, 41.13], [-5.93, 5.74, 40.75], [-1.74, 0.1, 39.62], [-4.5, 0.11, 39.24], [-7.06, 0.14, 37.66], [-3.84, 5.72, 37.12], [-10.27, 5.75, 37.11], [-1.68, 0.12, 36.62], [-7.64, 5.75, 35.67], [-5.33, 0.09, 35.48], [-0.72, 5.72, 34.54], [-2.71, 0.11, 34.03], [-9.12, 0.12, 33.9], [-5.89, 5.68, 33.49], [-8.38, 5.48, 31.85], [-0.65, 5.69, 31.56], [-6.99, 0.1, 30.44], [-9.72, 0.09, 30.32], [-1.89, 3.85, 46.85], [-9.21, 1.98, 46.53], [-5.27, 1.98, 46.38], [-7.22, 3.86, 45.64], [-2.52, 1.98, 44.91], [-0.06, 3.85, 44.79], [-6.09, 1.98, 43.68], [-8.12, 3.85, 43.08], [-3.93, 3.85, 43.25], [-0.7, 1.98, 42.82], [-3.17, 1.98, 41.13], [-5.93, 1.99, 40.75], [-1.74, 3.84, 39.62], [-4.5, 3.86, 39.24], [-7.06, 3.89, 37.66], [-3.84, 1.98, 37.12], [-10.27, 2.01, 37.11], [-1.68, 3.86, 36.62], [-7.64, 2.0, 35.67], [-5.33, 3.83, 35.48], [-0.72, 2.0, 34.53], [-2.73, 3.85, 34.05], [-9.15, 3.86, 34.08], [-5.9, 2.0, 33.49], [-8.38, 2.25, 31.83], [-0.64, 2.04, 31.51], [-6.88, 3.86, 30.12], [-9.65, 3.89, 30.16]], "largest_force_eV_per_A": 0.025}, "run_times": ["structure search with the learned potential PET-MAD and D3 (110 atoms): 196 s on 16 vCPUs (AMD EPYC).", "r²SCAN+rVV10 potentials and edges of a bulk crystal in our DFT code (3 atoms): 7 s on 16 vCPUs (AMD EPYC).", "HSE06 band edges of a bulk crystal in our DFT code (3 atoms): 7 s on 16 vCPUs (AMD EPYC).", "r²SCAN+rVV10 relaxation of a slab in our DFT code, 5 runs (54 to 110 atoms): 22 to 988 s each on 16 vCPUs (AMD EPYC, Intel Xeon).", "r²SCAN+rVV10 single point of a slab in our DFT code, 5 runs (54 to 110 atoms): 41 to 633 s each on 16 vCPUs (AMD EPYC, Intel Xeon)."]}